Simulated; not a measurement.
{"material": "Fm-3m BaF₂(111) on P4/mbm RbAlF₄(001)", "family": "junctions of semiconductors and insulators", "design": {"substrate": "RbAlF4", "film": "BaF2", "fit": 1}, "method": "One abrupt interface between two stoichiometric slabs in vacuum, at 0 K, with the film strained to the substrate. Indices are on the axes of each space group's standard setting. Each crystal was relaxed beforehand in r²SCAN+rVV10 in VASP. The learned potential PET-MAD ranked its faces and endings, and with D3 chose the arrangement, and but for magnetic metals and some other magnets set the film's thinning and inner displacements and each slab's far face, which DFT holds as they are. r²SCAN+rVV10 in our DFT code (PAW, 480 eV, dipole correction) relaxed up to 6 Å on each side of the interface, and the same atoms of each slab alone, for up to three pairs of endings. The values are those of the pair with the highest work of separation less the cost of its two cuts, which is the potential's less what the bare slabs gain in DFT. Band edges are those of the unstrained bulk crystals in HSE06, plus any spin–orbit shift from r²SCAN in VASP, lined up by the atoms' potentials in each slab's middle, and followed to the interface along any field there.", "check_against_measurements": {"summary": "The valence offsets were compared with published measurements on 103 pairs, whatever face was measured, and the conduction offsets on 40, many of them derived from measured gaps. They were 0.91 and 0.93 eV off (root mean square). Half of the valence offsets were within 0.38 eV, but 19 missed by over 1 eV, and the worst by 3.9 eV. Sorted afterwards, those with a face that is said to be made neutral by a partly filled plane, or with a warning of a field, did no better than predicting no change, and those with a gap of over 6 eV were about 1.2 eV off. The work and the dipole are unchecked. About a fifth of the library was added after this comparison: most of its magnets, ordered alloys and semimetals, every crystal of over 24 atoms, and those with Pr, Nd or a noble gas.", "properties": {"valence offset": {"bar": "missed, with a mean error in a change of 0.92 eV, against a bar of 0.35 and 1.76 for predicting no change", "least_change_taken_as_resolved": "0.95 eV"}, "conduction offset": {"bar": "missed, with a mean error in a change of 0.70 eV, against a bar of 0.35 and 1.42 for predicting no change", "least_change_taken_as_resolved": "0.95 eV"}}}, "known_limit": "Our DFT code often warns that a k-mesh, which is shifted off Γ, lacks the crystal's symmetry. For 107 bulk crystals with that warning, the HSE06 gaps were within 0.1 eV of VASP's. Its effect on the slabs is untested.", "warnings": ["Nothing tests how far the two crystals would react in time, or whether this interface could be grown. Other faces, endings or oxygen contents can give very different values."], "caution": "Some of these results are doubtful; see the notes after them.", "substrate": {"formula": "RbAlF4", "space_group": "P4/mbm", "lattice_lengths_A": [5.074, 5.074, 6.233], "face": "(001)", "cells_in_the_ending": 1, "outer_planes_before_relaxing": "Rb, F₂ at 1.4 Å (the cut goes through a plane of Rb₂, and leaves it partly filled, with Rb)", "on_the_relaxed_bare_face": "each element's outermost atom lies at a depth of 0.0 Å for Rb, 0.8 Å for F and 2.6 Å for Al", "hse06_gap_eV": 9.66, "r2scan_rvv10_gap_without_spin_orbit_coupling_eV": 8.23, "spin_orbit_coupling_included": true, "bare_ionisation_energy_eV": 7.4, "bare_electron_affinity_eV": -2.26}, "film": {"formula": "BaF2", "space_group": "Fm-3m", "lattice_lengths_A": [6.155, 6.155, 6.155], "face": "(111)", "cells_in_the_ending": 1, "outer_planes_before_relaxing": "F, Ba at 0.9 Å, F at 1.8 Å", "on_the_relaxed_bare_face": "each element's outermost atom lies at a depth of 0.0 Å for F and 0.9 Å for Ba", "note": "The lattice lengths are the unstrained crystal's, and the bare levels the strained film's.", "hse06_gap_eV": 8.84, "r2scan_rvv10_gap_without_spin_orbit_coupling_eV": 7.31, "spin_orbit_coupling_included": true, "bare_ionisation_energy_eV": 9.26, "bare_electron_affinity_eV": 0.43}, "fit": "5 cells of BaF₂(111) on 3 of RbAlF₄(001), with [1-21] along [110], in 77.3 Å² and 198 atoms; the film is strained by −1.1% and −4.8% in the plane and +2.8% along its normal", "values": {"valence_offset_eV": -1.36, "conduction_offset_eV": -2.18, "work_of_separation_J_per_m2": 0.14, "shortest_distance_across_A": 2.83, "interface_dipole_eV": 0.5, "alignment": "staggered (type II), with the lower conduction edge in BaF₂ and the higher valence edge in RbAlF₄"}, "standard_errors": {}, "definitions": {"valence_offset_eV": "The film's valence edge less the substrate's.", "conduction_offset_eV": "The film's conduction edge less the substrate's.", "work_of_separation_J_per_m2": "The energy to part the interface into two relaxed slabs, with the film still strained.", "shortest_distance_across_A": "The shortest distance between an atom of the substrate and one of the film.", "interface_dipole_eV": "How far joining raises the film's levels against the substrate's, from where a common vacuum level puts them."}, "search": ["the learned potential PET-MAD, with D3's dispersion, relaxed 32 placings, and has a work of separation of 0.20 J/m² for this one", "RbAlF₄ ends, before relaxing and in one cell of its face, in Rb, F₂ at 1.4 Å (the cut goes through a plane of Rb₂, and leaves it partly filled, with Rb)", "BaF₂ ends, before relaxing and in one cell of its face, in F, Ba at 0.9 Å, F at 1.8 Å"], "other_endings": [], "bonding": "shortest distance across 2.83 Å (F–Rb, the film's atom first); contacts within 1.17 times their covalent radii and 0.7 Å of both atoms' shortest: F–Rb 2.6 per nm² at 2.83–2.88 Å, Ba–Rb 1.3 per nm² at 3.95 Å", "structure": {"cell_A": [[5.074, 5.074, 0.0], [-10.149, 5.074, 0.0], [0.0, 0.0, 53.76]], "symbols": "Rb F F Al Al F F F F F F Rb Rb F F Al Al F F F F F F Rb Rb F F Al Al F F F F F F Rb Rb F F Al Al F F F F F F Rb Rb F F Al Al F F F F F F Rb Rb F F Al Al F F F F F F Rb Rb F F Al Al F F F F F F Rb Rb F F Al Al F F F F F F Rb Rb F F Al Al F F F F F F Rb F Ba F F Ba F F Ba F F Ba F F Ba F F Ba F F Ba F F Ba F F Ba F F Ba F F Ba F F Ba F F Ba F F Ba F F Ba F F Ba F F Ba F F Ba F F Ba F F Ba F F Ba F F Ba F F Ba F F Ba F F Ba F F Ba F F Ba F F Ba F F Ba F F Ba F", "substrate_atoms": 108, "positions_from_the_learned_potential_A": [[-5.08, 7.61, 6.72], [-5.08, 5.07, 7.52], [-2.54, 7.61, 7.52], [-5.08, 5.07, 9.29], [-2.54, 7.61, 9.29], [-1.02, 6.59, 9.29], [-4.07, 8.63, 9.29], [-6.59, 4.04, 9.3], [-3.58, 6.1, 9.29], [-5.08, 5.08, 11.05], [-2.54, 7.61, 11.05], [-5.07, 7.61, 12.44], [-2.54, 5.07, 12.44], [-5.07, 5.07, 13.79], [-2.54, 7.61, 13.79], [-5.07, 5.07, 15.56], [-2.54, 7.61, 15.56], [-1.02, 6.59, 15.56], [-4.05, 8.63, 15.56], [-6.59, 4.05, 15.56], [-3.56, 6.1, 15.56], [-5.07, 5.07, 17.32], [-2.54, 7.61, 17.32], [-5.07, 7.61, 18.67], [-2.54, 5.07, 18.67], [-5.13, 5.13, 20.01], [-2.53, 7.59, 20.02], [-5.08, 5.06, 21.78], [-2.55, 7.6, 21.79], [-1.05, 6.57, 21.8], [-4.05, 8.64, 21.72], [-6.61, 4.04, 21.77], [-3.57, 6.08, 21.77], [-5.02, 4.97, 23.54], [-2.59, 7.62, 23.55], [-2.51, 5.11, 24.46], [-0.01, 2.53, 6.72], [5.06, 5.07, 7.52], [2.53, 2.54, 7.52], [5.07, 5.07, 9.29], [2.53, 2.54, 9.29], [-6.1, 6.59, 9.29], [1.01, 3.55, 9.29], [3.56, 4.04, 9.3], [-8.65, 6.1, 9.29], [-0.0, 0.0, 11.05], [2.53, 2.53, 11.05], [0.0, 2.54, 12.44], [-7.61, 5.07, 12.44], [0.0, 0.0, 13.79], [2.54, 2.54, 13.79], [0.0, 0.0, 15.56], [2.54, 2.54, 15.56], [-6.1, 6.59, 15.56], [1.02, 3.56, 15.56], [3.56, 4.05, 15.56], [-8.63, 6.1, 15.56], [0.0, 0.0, 17.32], [2.54, 2.54, 17.32], [0.0, 2.54, 18.67], [-7.61, 5.07, 18.67], [-0.04, 0.03, 20.03], [-7.58, 7.58, 20.04], [5.07, 5.07, 21.81], [2.53, 2.53, 21.81], [-6.12, 6.56, 21.86], [1.03, 3.57, 21.73], [3.55, 4.04, 21.79], [-8.64, 6.09, 21.78], [-5.05, 10.11, 23.56], [2.49, 2.56, 23.57], [-7.57, 5.08, 24.35], [-0.01, 7.61, 6.72], [-0.01, 5.07, 7.52], [-2.54, 2.54, 7.52], [-0.01, 5.07, 9.29], [-2.54, 2.54, 9.29], [-1.02, 1.52, 9.29], [-4.07, 3.55, 9.29], [-1.51, 4.04, 9.3], [1.5, 6.1, 9.29], [-0.0, 5.08, 11.05], [-2.54, 2.53, 11.05], [0.0, 7.61, 12.44], [2.54, 5.07, 12.44], [0.0, 5.07, 13.79], [-2.54, 2.54, 13.79], [0.0, 5.07, 15.56], [-2.54, 2.54, 15.56], [-1.02, 1.52, 15.56], [-4.05, 3.56, 15.56], [-1.52, 4.05, 15.56], [1.52, 6.1, 15.56], [0.0, 5.07, 17.32], [-2.54, 2.54, 17.32], [0.0, 7.61, 18.67], [2.54, 5.07, 18.67], [-0.02, 5.09, 20.01], [-2.49, 2.49, 20.01], [-0.02, 5.07, 21.79], [-2.56, 2.54, 21.78], [-1.06, 1.49, 21.86], [-4.06, 3.55, 21.63], [-1.53, 4.05, 21.77], [1.5, 6.09, 21.77], [-0.0, 5.04, 23.55], [-2.64, 2.61, 23.54], [2.54, 5.12, 24.32], [-0.93, 0.87, 47.04], [-1.63, 3.22, 46.12], [0.72, 2.53, 45.14], [-1.61, 3.24, 43.44], [0.73, 2.54, 42.47], [-0.98, 0.83, 41.5], [0.74, 2.55, 39.77], [-0.96, 0.84, 38.81], [-1.66, 3.19, 37.85], [-0.95, 0.86, 36.11], [-1.64, 3.21, 35.16], [0.71, 2.52, 34.2], [-1.62, 3.23, 32.46], [0.73, 2.53, 31.53], [-0.98, 0.83, 30.51], [0.76, 2.55, 28.82], [-0.94, 0.86, 27.88], [-1.69, 3.21, 26.91], [-3.98, 3.92, 47.04], [-4.67, 6.27, 46.12], [-2.32, 5.57, 45.14], [-4.66, 6.28, 43.44], [-2.31, 5.58, 42.47], [-4.03, 3.87, 41.5], [-2.3, 5.6, 39.77], [-4.01, 3.89, 38.81], [-4.7, 6.24, 37.85], [-3.99, 3.91, 36.11], [-4.69, 6.26, 35.16], [-2.34, 5.56, 34.2], [-4.67, 6.27, 32.46], [-2.33, 5.57, 31.51], [-4.05, 3.85, 30.5], [-2.34, 5.55, 28.81], [-4.06, 3.83, 27.84], [-4.7, 6.19, 26.91], [0.08, 4.93, 47.04], [-0.61, 7.28, 46.12], [1.74, 6.59, 45.14], [-0.6, 7.3, 43.44], [1.75, 6.6, 42.47], [0.03, 4.89, 41.5], [1.76, 6.61, 39.77], [0.05, 4.9, 38.81], [-0.64, 7.25, 37.85], [0.07, 4.92, 36.11], [-0.63, 7.27, 35.16], [1.72, 6.58, 34.2], [-0.61, 7.29, 32.46], [1.73, 6.59, 31.52], [0.02, 4.88, 30.52], [1.76, 6.59, 28.81], [0.03, 4.88, 27.88], [-0.7, 7.2, 26.94], [-7.02, 6.96, 47.04], [2.43, 4.24, 46.12], [-5.37, 8.62, 45.14], [2.45, 4.25, 43.44], [-5.36, 8.63, 42.47], [-7.07, 6.92, 41.5], [-5.34, 8.64, 39.77], [-7.05, 6.93, 38.81], [2.4, 4.21, 37.85], [-7.04, 6.95, 36.11], [2.42, 4.23, 35.16], [-5.38, 8.61, 34.2], [2.44, 4.24, 32.46], [-5.37, 8.62, 31.52], [-7.07, 6.91, 30.51], [-5.35, 8.65, 28.82], [-7.04, 6.94, 27.88], [2.41, 4.23, 26.96], [-2.96, 7.98, 47.04], [-8.73, 5.25, 46.12], [-6.38, 4.56, 45.14], [-8.72, 5.27, 43.44], [-6.37, 4.57, 42.47], [-3.01, 7.93, 41.5], [-6.36, 4.58, 39.77], [-2.99, 7.95, 38.81], [-8.76, 5.22, 37.85], [-2.98, 7.97, 36.11], [-8.75, 5.24, 35.16], [-6.39, 4.55, 34.2], [-8.73, 5.26, 32.46], [-6.38, 4.55, 31.52], [-3.02, 7.91, 30.51], [-6.38, 4.57, 28.81], [-3.02, 7.91, 27.87], [-8.73, 5.21, 26.95]], "relaxed_positions_A": [[-5.08, 7.61, 6.72], [-5.08, 5.07, 7.52], [-2.54, 7.61, 7.52], [-5.08, 5.07, 9.29], [-2.54, 7.61, 9.29], [-1.02, 6.59, 9.29], [-4.07, 8.63, 9.29], [-6.59, 4.04, 9.3], [-3.58, 6.1, 9.29], [-5.08, 5.08, 11.05], [-2.54, 7.61, 11.05], [-5.07, 7.61, 12.44], [-2.54, 5.07, 12.44], [-5.07, 5.07, 13.79], [-2.54, 7.61, 13.79], [-5.07, 5.07, 15.56], [-2.54, 7.61, 15.56], [-1.02, 6.59, 15.56], [-4.05, 8.63, 15.56], [-6.59, 4.05, 15.56], [-3.56, 6.1, 15.56], [-5.07, 5.07, 17.32], [-2.54, 7.61, 17.32], [-5.07, 7.61, 18.67], [-2.54, 5.07, 18.67], [-5.12, 5.13, 20.03], [-2.52, 7.58, 20.04], [-5.08, 5.05, 21.79], [-2.55, 7.6, 21.8], [-1.05, 6.57, 21.84], [-4.06, 8.63, 21.74], [-6.61, 4.04, 21.79], [-3.56, 6.07, 21.79], [-5.02, 4.97, 23.55], [-2.6, 7.62, 23.57], [-2.51, 5.1, 24.41], [-0.01, 2.53, 6.72], [5.06, 5.07, 7.52], [2.53, 2.54, 7.52], [5.07, 5.07, 9.29], [2.53, 2.54, 9.29], [-6.1, 6.59, 9.29], [1.01, 3.55, 9.29], [3.56, 4.04, 9.3], [-8.65, 6.1, 9.29], [-0.0, 0.0, 11.05], [2.53, 2.53, 11.05], [0.0, 2.54, 12.44], [-7.61, 5.07, 12.44], [0.0, 0.0, 13.79], [2.54, 2.54, 13.79], [0.0, 0.0, 15.56], [2.54, 2.54, 15.56], [-6.1, 6.59, 15.56], [1.02, 3.56, 15.56], [3.56, 4.05, 15.56], [-8.63, 6.1, 15.56], [0.0, 0.0, 17.32], [2.54, 2.54, 17.32], [0.0, 2.54, 18.67], [-7.61, 5.07, 18.67], [-0.04, 0.04, 20.05], [-7.58, 7.58, 20.05], [5.07, 5.06, 21.81], [2.53, 2.53, 21.82], [-6.12, 6.56, 21.88], [1.02, 3.56, 21.75], [3.54, 4.04, 21.81], [-8.64, 6.08, 21.81], [-5.05, 10.09, 23.58], [2.49, 2.55, 23.58], [-7.57, 5.08, 24.32], [-0.01, 7.61, 6.72], [-0.01, 5.07, 7.52], [-2.54, 2.54, 7.52], [-0.01, 5.07, 9.29], [-2.54, 2.54, 9.29], [-1.02, 1.52, 9.29], [-4.07, 3.55, 9.29], [-1.51, 4.04, 9.3], [1.5, 6.1, 9.29], [-0.0, 5.08, 11.05], [-2.54, 2.53, 11.05], [0.0, 7.61, 12.44], [2.54, 5.07, 12.44], [0.0, 5.07, 13.79], [-2.54, 2.54, 13.79], [0.0, 5.07, 15.56], [-2.54, 2.54, 15.56], [-1.02, 1.52, 15.56], [-4.05, 3.56, 15.56], [-1.52, 4.05, 15.56], [1.52, 6.1, 15.56], [0.0, 5.07, 17.32], [-2.54, 2.54, 17.32], [0.0, 7.61, 18.67], [2.54, 5.07, 18.67], [-0.03, 5.09, 20.04], [-2.49, 2.49, 20.03], [-0.02, 5.06, 21.8], [-2.56, 2.53, 21.79], [-1.06, 1.49, 21.88], [-4.06, 3.55, 21.67], [-1.54, 4.05, 21.8], [1.5, 6.08, 21.79], [0.0, 5.03, 23.57], [-2.64, 2.59, 23.55], [2.54, 5.11, 24.28], [-0.93, 0.88, 47.01], [-1.62, 3.22, 46.1], [0.73, 2.53, 45.12], [-1.61, 3.24, 43.42], [0.74, 2.54, 42.45], [-0.98, 0.83, 41.48], [0.75, 2.55, 39.74], [-0.96, 0.85, 38.79], [-1.65, 3.2, 37.83], [-0.94, 0.86, 36.09], [-1.64, 3.21, 35.13], [0.71, 2.52, 34.18], [-1.62, 3.23, 32.44], [0.73, 2.54, 31.47], [-0.98, 0.83, 30.49], [0.77, 2.56, 28.81], [-0.93, 0.88, 27.82], [-1.69, 3.22, 26.93], [-3.97, 3.92, 47.01], [-4.67, 6.27, 46.1], [-2.32, 5.57, 45.12], [-4.65, 6.29, 43.42], [-2.31, 5.59, 42.45], [-4.02, 3.87, 41.48], [-2.29, 5.6, 39.74], [-4.0, 3.89, 38.79], [-4.7, 6.24, 37.83], [-3.99, 3.91, 36.09], [-4.68, 6.26, 35.13], [-2.33, 5.56, 34.18], [-4.66, 6.28, 32.44], [-2.32, 5.57, 31.47], [-4.04, 3.85, 30.5], [-2.32, 5.57, 28.8], [-4.05, 3.85, 27.83], [-4.69, 6.19, 26.94], [0.09, 4.94, 47.01], [-0.61, 7.28, 46.1], [1.74, 6.59, 45.12], [-0.59, 7.3, 43.42], [1.75, 6.6, 42.45], [0.04, 4.89, 41.48], [1.76, 6.61, 39.74], [0.06, 4.9, 38.79], [-0.64, 7.26, 37.83], [0.07, 4.92, 36.09], [-0.62, 7.27, 35.13], [1.73, 6.58, 34.18], [-0.6, 7.29, 32.44], [1.74, 6.59, 31.47], [0.03, 4.88, 30.49], [1.77, 6.59, 28.81], [0.04, 4.89, 27.82], [-0.69, 7.21, 26.96], [-7.02, 6.96, 47.01], [2.44, 4.24, 46.1], [-5.36, 8.62, 45.12], [2.45, 4.26, 43.42], [-5.35, 8.63, 42.45], [-7.07, 6.92, 41.48], [-5.34, 8.64, 39.74], [-7.05, 6.93, 38.79], [2.41, 4.21, 37.83], [-7.03, 6.95, 36.09], [2.42, 4.23, 35.13], [-5.37, 8.61, 34.18], [2.44, 4.25, 32.44], [-5.36, 8.63, 31.47], [-7.07, 6.91, 30.49], [-5.34, 8.67, 28.81], [-7.02, 6.95, 27.82], [2.42, 4.24, 26.97], [-2.96, 7.98, 47.01], [-8.73, 5.25, 46.1], [-6.38, 4.56, 45.12], [-8.71, 5.27, 43.42], [-6.37, 4.57, 42.45], [-3.01, 7.93, 41.48], [-6.35, 4.58, 39.74], [-2.99, 7.95, 38.79], [-8.76, 5.23, 37.83], [-2.97, 7.97, 36.09], [-8.74, 5.24, 35.13], [-6.39, 4.55, 34.18], [-8.72, 5.26, 32.44], [-6.38, 4.56, 31.47], [-3.02, 7.92, 30.49], [-6.38, 4.58, 28.81], [-3.01, 7.92, 27.82], [-8.72, 5.23, 26.95]], "largest_force_eV_per_A": 0.058}, "notes_on_the_results": {"warnings": ["RbAlF₄'s bare levels, and so the dipole, are those of its partly filled plane, and may be far from a real surface's. So may the line-up, where the crystals hardly bond.", "In the slab of BaF₂, the elements' potentials have shifted from the bulk's by amounts that differ by 0.27 eV, and their mean places its edges."]}, "run_times": ["structure search with the learned potential PET-MAD and D3 (198 atoms): 323 s on 16 vCPUs (AMD EPYC).", "r²SCAN+rVV10 potentials and edges of a bulk crystal in our DFT code, 2 runs (3 to 12 atoms): 7 to 10 s each on 16 vCPUs (AMD EPYC).", "HSE06 band edges of a bulk crystal in our DFT code, 2 runs (3 to 12 atoms): 6 to 9 s each on 16 vCPUs (AMD EPYC).", "r²SCAN+rVV10 relaxation of a slab in our DFT code, 3 runs (90 to 198 atoms): 81 to 1,353 s each on 16 vCPUs (Intel Xeon).", "r²SCAN+rVV10 single point of a slab in our DFT code, 3 runs (90 to 198 atoms): 49 to 379 s each on 16 vCPUs (Intel Xeon)."]}